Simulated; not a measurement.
{"series": "Local modes of Cu_Zn–H_i in wurtzite ZnO, by charge", "what_changes": "the charge", "about": "These values are gathered from the members' own records, and the series may have further members that aren't given here. A pair of members is compared in the methods that have both. The methods disagree on it if two put it in opposite orders, each by more than any stated margin, and it's otherwise too close to tell if one is within that margin. Signs are counted likewise. A percentage is null where the mean size is within the margin. Agreement between methods doesn't show that they're right.", "quantities": [{"quantity": "the harmonic wavenumber of the highest local vibrational mode of the defect's light atoms and their neighbours, in cm⁻¹", "methods_and_checks": ["Plane-wave PAW DFT in VASP, by finite displacements, in cells of 64 to 224 sites. Each method relaxes the defect itself, on one fixed lattice. A mode counts as local only outside the host's phonon bands, so a defect with none may still vibrate faster than one whose mode lies in a gap between them. Another method's value is for the mode that is highest in r²SCAN, though it may not be that method's own highest. It's r²SCAN's value times their ratio, which may be from a smaller cell or fewer k-points. A small v is a vacancy. For modes of H, r²SCAN passed a check against 43 measured lines, mostly stretches, in Si, Ge, III–V and II–VI compounds and oxides. Taking the anharmonic fundamental where one is given, it was 3.3% off on average and 12% at worst, and its changes between defects in one host were 15% off, with the right sign in all 61 that were over 3%. Ten of those stretches have only a harmonic value, which was 5% too high on average. With the same anharmonic shifts, HSE06 was about 4% off (mostly too high), PBEsol 6% (mostly too low) and RPBE 3%."], "members": [{"member": "0", "note": "In r²SCAN it lies 463% above the host's phonon bands. The light atom with the largest share is H (94%), which is nearest to O at 0.99 Å and Cu at 1.94 Å.", "r²SCAN": 3288.0, "HSE06": 3506.0, "PBEsol": 3139.0, "RPBE": 3237.0}, {"member": "+1", "note": "In r²SCAN it lies 507% above the host's phonon bands. The light atom with the largest share is H (94%), which is nearest to O at 0.97 Å and Cu at 1.95 Å.", "r²SCAN": 3545.0, "HSE06": 3770.0, "PBEsol": 3363.0, "RPBE": 3458.0}], "agreement": {"margin": 10.0, "all methods": {"on_each_member's_sign": {"agree": 2, "disagree": 0}, "on_each_pair's_order": {"agree": 1, "disagree": 0}}, "HSE06 against r²SCAN": {"on_each_member's_sign": {"agree": 2, "disagree": 0}, "on_each_pair's_order": {"agree": 1, "disagree": 0}, "mean_difference": 222.0, "mean_absolute_difference_as_percent_of_the_mean_size": 6.5, "mean_absolute_difference_in_changes_between_members_as_percent_of_their_mean_size": 2.7}, "PBEsol against r²SCAN": {"on_each_member's_sign": {"agree": 2, "disagree": 0}, "on_each_pair's_order": {"agree": 1, "disagree": 0}, "mean_difference": -166.0, "mean_absolute_difference_as_percent_of_the_mean_size": 4.8, "mean_absolute_difference_in_changes_between_members_as_percent_of_their_mean_size": 12.8}, "RPBE against r²SCAN": {"on_each_member's_sign": {"agree": 2, "disagree": 0}, "on_each_pair's_order": {"agree": 1, "disagree": 0}, "mean_difference": -69.0, "mean_absolute_difference_as_percent_of_the_mean_size": 2.0, "mean_absolute_difference_in_changes_between_members_as_percent_of_their_mean_size": 14.0}}}]}